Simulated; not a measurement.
{"reaction": "CrO2Cl2 + H2O2 → CrO2(OOH)Cl + HCl", "what": "Protolysis in the gas: the OOH of H2O2 takes the place of Cl on Cr, and that leaves with its H.", "about": "One reaction of two uncharged molecules in the gas. The first is a precursor for atomic layer or chemical vapour deposition, a fragment of one or the product of its earlier exchanges, and the other a co-reactant, etchant, by-product or radical that it may meet. Such reactions run where doses overlap, and are only analogues of those on a surface. The reaction was listed by rule, so the same pair may react faster in another way, and its molecules may never have been made. Each is taken as a monomer, though some, such as BH3 and many of Al's, dimerise. Formulas show which atoms are joined, and no multiple bonds.", "method": {"program": "PySCF 2.15.1, in Gaussian basis sets with density fitting. Elements beyond Kr have scalar-relativistic core potentials, and lighter ones no relativity.", "search": "The learned potential OrbMol-v2 searched each molecule's shapes, conformers and spins. It sought the path from random guesses with the bonds half made, and by drawing the free molecules together, and followed each saddle down on both sides. Isomers of one complex are taken to interconvert freely.", "structures": "The lowest few forms of each molecule and the lowest path's saddles were relaxed in ωB97X-D3(BJ), in def2-TZVP with def2-SVP on C and H. So were that path's intermediates, and the reactants' complex and the deepest one where the potential binds them by over 34 kJ/mol, in one whole spin. That functional also gave the harmonic vibrations (by finite differences), the dipoles, the Mayer bond orders and the Hirshfeld charges, whose free atoms are spherical, spin-restricted Hartree–Fock ones.", "energies": "Single points on those structures in def2-TZVPD, with no counterpoise correction. ωB97M-V is the main method, and each molecule has the spin that is lowest in it. Open shells are unrestricted, and so is a singlet saddle, pair's complex or molecule with a partly filled d shell, where ωB97X-D3(BJ) finds that lower. Those states were tested for stability only in that functional, from which the others start. The d⁰ molecules of Cr, Ru and Os were tested too, unless a doubt says otherwise, but are taken as open shells only where all four functionals prefer that by 8 kJ/mol or more, since exact exchange favours it. Other singlet molecules are restricted and untested. r²SCAN has no exact exchange, and usually puts barriers too low. Spin–orbit coupling is left out, but for the levels of free O, OH and halogen atoms, which are from separate first-order PBE0 runs in our DFT code.", "CCSD(T)": "On restricted Hartree–Fock orbitals with a frozen core, in def2-TZVPP, plus MP2's change on going to def2-QZVPP. It isn't extrapolated to a complete basis. Transition metals' outer s and p shells, and the d shells of Ga to Br and In to I, are correlated in these valence bases with no counterpoise correction, which overbinds their saddles and complexes (by up to 26 kJ/mol, or 39%, in a few tests in MP2).", "thermal_terms": "Ideal gases at 1 bar, of rigid rotors with unscaled harmonic vibrations, each in one conformer. The entropy of modes under about 100 cm⁻¹ is damped by Grimme's formula. All the methods share these terms.", "rates": "Transition-state theory from the free reactants over each saddle, with Eckart's tunnelling. That is in series with their meeting, as hard spheres 5 Å across, and with the products' parting, by detailed balance with such a meeting (or for a single product, with its falling apart at kT/h). They're forward rates, in the limit of high pressure, with any complex in a steady state. An error of 10 kJ/mol changes one eightfold at 300 °C. The shared entropies' error can be tenfold too, and isn't in the spread."}, "known_errors": ["Against measurements on small molecules, ωB97M-V missed three of our five marks. Its reaction enthalpies are off by 7 kJ/mol on average (8%) in 27 cases with no transition metal, which passed, and by 20 (24%) in 14 with one, which missed. Its 16 rates of abstraction are off threefold on average, which passed. Its 12 other rates are off twentyfold, and their changes between like cases by 106%, which missed. The worst are its only two of transition metals: Ti(NMe2)4 with NH3 is ten million times too slow, for no known reason, and Fe(CO)4 with H2, which changes spin, 20,000 times too fast. Its 20 activation energies are off by 7 kJ/mol (42%), which missed. In that order CCSD(T), which lacks that Ti case, is off by 6%, 16%, elevenfold, eightfold and 21%. Four more cases have no calculated rate. Nearly all the rates are of silanes and germanes, and none is of Mo, W, Ru, Rh or Ir, nor of an exchange between centres, a silylation, an addition to an oxo or a transfer of O.", "In 47 random cases with a rate, most of them small, a separate search from other random starts gave one over ten times higher in 1 (2%), by 300,000 times, and over ten times lower in 2.", "DFT refines only the potential's lowest saddle for a stage, unless that fails. "], "molecules": {"CrO2Cl2": {"spin": "singlet", "reacting_bonds": ["Cr–Cl 2.11 Å, order 1.05"], "charges_e": ["Cr +0.70"], "dipole_D": 0.34, "symmetry_number": 2}, "H2O2": {"spin": "singlet", "reacting_bonds": ["H–O 0.97 Å, order 0.98"], "dipole_D": 1.85, "symmetry_number": 2}, "CrO2(OOH)Cl": {"spin": "singlet", "reacting_bonds": ["Cr–O 1.77 Å, order 0.92; summed over that group's 2 donor atoms, 1.10"], "charges_e": ["Cr +0.73"], "dipole_D": 2.27, "symmetry_number": 1}, "HCl": {"spin": "singlet", "reacting_bonds": ["H–Cl 1.28 Å, order 0.99"], "dipole_D": 1.26, "symmetry_number": 1}}, "reaction_enthalpy_at_298_K_kJ_mol": {"ωB97M-V": 5.2, "PW6B95-D3(BJ)": 7.9, "PBE0-D3(BJ)": 6.9, "r²SCAN-D4": -9.3, "CCSD(T)": 5.2, "range": "17.2 kJ/mol, of values near zero", "signs": "differ"}, "of_which_zero_point_kJ_mol": -9.6, "reaction_entropy_at_298_K_J_mol_K": -11.1, "ωB97M-V_reaction_free_energy_at_1_bar_kJ_mol": {"100 °C": 9.4, "200 °C": 10.5, "300 °C": 11.5, "400 °C": 12.3}, "paths": [{"whole_spin": "singlet", "tries": 200, "path": "The lowest found. A lower one may exist.", "stages": [{"saddle_between": "the reactants' complex and the products' complex, by descents in DFT", "imaginary_mode_cm-1": "219i", "enthalpy_over_the_free_reactants_at_298_K_kJ_mol": {"ωB97M-V": 70.5, "PW6B95-D3(BJ)": 70.4, "PBE0-D3(BJ)": 66.5, "r²SCAN-D4": 46.3, "CCSD(T)": 61.4, "range": "24.2 kJ/mol, 38% of their mean size", "signs": "agree"}, "of_which_zero_point_kJ_mol": -1.2, "entropy_at_298_K_J_mol_K": -174.3, "parting": ["Cr–Cl 2.77 Å, order 0.43", "H–O 1.10 Å, order 0.62"], "forming": ["Cr–O 1.97 Å, order 0.54; summed over that group's 2 donor atoms, 0.83", "H–Cl 1.70 Å, order 0.37"], "other_bonds_between_the_two": ["Cl–H 2.12 Å, order 0.14"], "charge_on_the_first_reactants_atoms_e": -0.13, "structure_Å": "Cr 0.00 0.00 0.00; Cl -0.57 0.74 2.61; Cl 2.05 0.34 0.47; O -0.60 1.34 -0.42; O 0.07 -0.87 -1.26; O -1.45 -1.03 0.86; H -1.54 -0.29 1.67; O -0.32 -1.76 1.34; H -0.14 -1.29 2.20"}]}], "rates": {"°C": [100, 200, 300, 400], "log10_rate_constant_cm3_per_molecule_and_s": {"ωB97M-V": [-25.4, -23.1, -21.6, -20.6], "PW6B95-D3(BJ)": [-25.4, -23.1, -21.6, -20.6], "PBE0-D3(BJ)": [-24.8, -22.7, -21.3, -20.3], "r²SCAN-D4": [-22.0, -20.5, -19.4, -18.7], "CCSD(T)": [-24.1, -22.1, -20.8, -19.9], "range": [3.4, 2.6, 2.2, 1.9]}, "ωB97M-V_log10_chance_per_collision": [-16.0, -13.8, -12.4, -11.3], "ωB97M-V_limited_at_300_°C_by": "a saddle", "ωB97M-V_tunnelling_factor_at_the_highest_saddle": [1.0, 1.0, 1.0, 1.0]}, "run_times": ["search over shapes, conformers and spins, with the learned potential OrbMol-v2, 4 runs (2 to 7 atoms): 10 to 23 s each on 4 vCPUs (AMD EPYC, Intel Xeon).", "ωB97X-D3(BJ) relaxations and vibrations, and single points in four functionals, in PySCF, 4 runs (5 to 7 atoms): 191 to 1,879 s each on 8 vCPUs (AMD EPYC, Intel Xeon).", "ωB97X-D3(BJ) relaxations and vibrations, and single points in four functionals, in PySCF, 2 runs (2 to 4 atoms): 8 to 23 s each on 4 vCPUs (AMD EPYC).", "search for a reaction's path, with the learned potential OrbMol-v2, 2 runs (9 atoms): 126 to 435 s each on 16 vCPUs (AMD EPYC, Intel Xeon).", "ωB97X-D3(BJ) saddle search and vibrations, and single points in four functionals, in PySCF (9 atoms): 1,907 s on 8 vCPUs (Intel Xeon).", "CCSD(T) in a triple-zeta basis, and MP2 in that and a quadruple-zeta one, in PySCF (9 atoms): 1,349 s on 16 vCPUs (Intel Xeon).", "CCSD(T) in a triple-zeta basis, and MP2 in that and a quadruple-zeta one, in PySCF, 2 runs (5 to 7 atoms): 278 to 1,103 s each on 8 vCPUs (AMD EPYC, Intel Xeon).", "CCSD(T) in a triple-zeta basis, and MP2 in that and a quadruple-zeta one, in PySCF, 2 runs (2 to 4 atoms): 4 to 10 s each on 4 vCPUs (AMD EPYC)."]}